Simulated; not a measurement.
{"formula": "Cs4NiAs2", "space_group": "R-3m", "property": "altermagnetism and spin splitting", "method": {"name": "r²SCAN+rVV10", "program": "dft", "known_error": "Its classing of a given order agreed with a second analysis for all 137 antiferromagnets in our tests, so it is as sure as the calculated order and structure."}, "notes": ["These values belong to the calculated collinear order, which may well not be the real one, and another order would have others.", "The remaining notes are on the crystal's structure and ground state.", "Without a U, the gap in r²SCAN+rVV10 of a compound with moments on an open d shell can be several times too narrow.", "r²SCAN+rVV10 can choose the wrong magnetic order, or give one to a crystal that really has none."], "values": {"is_altermagnet": false, "largest_spin_moment_within_a_sphere_μB": 1.08}, "structure": {"cell": {"a": 6.091, "c": 27.974}, "sites": [["Cs", "6c", 0, 0, 0.2101], ["Cs", "6c", 0, 0, 0.3678], ["Ni", "3a", 0, 0, 0], ["As", "6c", 0, 0, 0.0793]], "relaxed_in": "r²SCAN+rVV10", "starting_structure": "a guess, made by putting other elements into a known structure and scaling its cell"}, "ground_state": {"method": "r²SCAN+rVV10", "program": "dft", "energy_above_hull_meV_per_atom": 20, "magnetic_order": "antiferromagnetic"}, "notes_on_the_results": {"notes": ["In the calculated order, spins are opposed in 2/3 of the Ni–Ni pairs at 6.09 Å. The real crystal's pattern can be another.", "It isn't an altermagnet, since a translation takes one spin's atoms to the other's, which makes the two spins' bands the same at every k-point. None of the orders that were searched is one."]}}